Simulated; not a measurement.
{"film": "amorphous In–Hf oxide (In:Hf = 5:1)", "defect": "one H in an oxygen vacancy", "series": "Single H atoms in oxygen vacancies in amorphous In–Hf oxide (In:Hf = 5:1), from site to site", "method": "Plane-wave PAW DFT in our DFT code, at the one k-point (¼, ¼, ¼) and at the film's own fixed lattice. r²SCAN found the structures, with the middle of a smooth cutoff at 330 eV in the searches and then at 540 eV. HSE06, DD-PBE0 and HISS are single points at those structures, at 510 eV. DD-PBE0 has 1/ε∞ = 0.243 of exact exchange, by the film's calculated ε∞, and HISS is a double range-separated hybrid. An even number of electrons was relaxed without spin, and then tested for a lower magnetic state in r²SCAN, but in the hybrids only at saddles with a narrow gap. \"HSE06, relaxed\" is no single point, but has each structure converged again in HSE06. At each charge DFT relaxed starting structures about the site, and for a full shell that stayed there a learned potential proposed more. The lowest form at the site was taken, which needn't be the lowest in the cell. Where hops were searched, it then settled, step by step, into any lower minimum that it reaches with its electrons kept, either over less than 0.2 eV or, if that minimum is no hop away, by a way no higher than its lowest hop. Values are for the settled form unless they say otherwise. Only forms with the H on metal were searched, and a hydroxyl beside trapped electrons may lie lower, as one did by 1.1 eV in r²SCAN in a cell of amorphous SnO₂. Further electrons count as the defect's if a metal within 4.2 Å of the H has a good share of them, so their trap may be a new bond beside it. Some starts at −1 moved metals, an O or the H by 1 to 3 Å to make room for one, and how fast such a form arises is unknown. The learned potential followed up only the first round of those starts, and only where that gave a new or lower form. A hop moves an O or H by over 1.5 Å to another site, or changes what an H is bonded to. It keeps any trapped electrons at every minimum and saddle on its way, and in r²SCAN has a barrier back of at least 0.15 eV. Its barrier is r²SCAN's highest saddle over the start, with no zero-point energy or correction for images. Where it has several, those within 0.1 eV of that one were tested too, and some lower ones, as where its prefactor is large. Its rate adds the waiting time over any of them that lengthens the wait by a quarter or more in some method. An untested one may still be the slowest. A rate is along that one way, and counts no time in any minimum but the start. A hop's end may fall further. A single hop may be undone, so these aren't the activation energies of diffusion. Climbing-image nudged elastic bands (NEBs) ran towards the likeliest neighbouring minima. A saddle was sought at each hump, and any that converged was relaxed down both sides, until saddles, or NEBs with no hump, joined the two ends, or a few rounds had run. The lowest hops found are given, with each sort of end in turn. Rates are from harmonic transition-state theory with quantum modes and no thermal expansion, times Skodje and Truhlar's tunnelling factor for a parabolic barrier. A prefactor is one saddle's rate divided by exp(−barrier/kT), so it includes the zero-point energy, which the barrier leaves out. Every method's rate has r²SCAN's prefactor, in which any other mode within 15 cm⁻¹ of zero counts as 15. The modes are the whole cell's, at the lower cutoff. Structures and charges are r²SCAN's. A metal counts as bonded to O and to H within 2.65 and 2.45 Å for In and 2.75 and 2.45 Å for Hf. A bond to O is broken or made if it passes that by 0.15 Å on both sides. Coordinates are in Å from the O, the vacant site, the H or the middle of two H.", "film's_making": "The film is modelled by 6 cubic and periodic cells of 155 atoms, with no surface and no hydrogen of their own. They're fully oxidised (In at +3, Hf at +4), so no cation dopes them, and they have no carriers. A learned potential cooled each from a melt, at 30 K/ps from 1,900 to 700 K, at no pressure. Its cations began mixed at random, and cells so small can't show whether they would separate. 5 more of this film's cells were dropped for beginning to crystallise. r²SCAN relaxed the cells to zero pressure, though a cube keeps a shear stress, mostly of 1 to 2 GPa, and aged them: it put a vacancy (neutral, and +2) or a proton at each O, or a hydride beside each metal atom, relaxed, undid that and relaxed again, and kept forms that were over 0.04 eV lower with no O–O or metal–metal bond. A wider search can still find lower ones. A sputtered or ALD film isn't made so, and its structure may differ.", "known_errors": "A random sample of defects was repeated, across some tens of amorphous oxides of In or Sn with various other cations. At the same structures, 55 r²SCAN barriers differed in VASP by 0.04 eV (root mean square; 5% of their mean). Against the RPA at the same structures, 227 barriers differed by 14% of their mean in r²SCAN, 8% in HSE06, 7% in DD-PBE0 and 18% in HISS (root mean squares). On average r²SCAN's were 7% lower, and HISS's 7% higher. The following tests are of the same methods in amorphous In–Ga–Zn oxides, and not in this film. At 34 sites r²SCAN's search was repeated with twice the effort and another seed. Of their 50 lowest barriers, 37 stayed within 0.05 eV. The rest moved by a median of 24%, and three several-fold, mostly as the defect began in another form. At the full cutoff and with opposite finite differences, 12 hops' r²SCAN prefactors moved by 0.08 of a decade (root mean square; 20%), but the harmonic approximation itself wasn't tested. Converged again in cells eight times as large, in r²SCAN at the lower cutoff, 61 barriers moved by 0.10 eV (root mean square; 12% of their mean), and most where the defect rearranges the film widely. Nine more had saddles whose filled level lay over r²SCAN's conduction edge or within 0.3 eV of it, and at least four of those ionised. Even with their electrons kept at the defect, the nine fell by 25% on average (17% in HSE06 at those structures), and two by over 75%.", "lab_check": "Nothing that this method gives for defects in this film has been checked against measurements. Against six measured amorphous oxides with Sn or Mg, HSE06's gaps were on average 31% too narrow, and HISS's and DD-PBE0's 12 and 15% off (root mean squares). What follows is of the same method in oxides of In, Ga and Zn alone. We found no measured barrier or rate that is known to be this defect's, so these values are unchecked. Models of films' anneals and transistors' drift that were built on like calculations have missed their tests against measurements.", "cell": {"atoms": "In50 Hf10 O95", "side_Å": 12.53, "film's_density_g/cm³": 7.47}, "site": "cell 6, site 75 (In2Hf), an O that was chosen at random, apart from its cell's others", "charges": [{"charge": "+1", "start": {"vacant_O_site_in_the_perfect_film,_which_isn't_the_chosen_one": {"its_metals_(and_how_many_O_each_has)": "In at 2.08 Å (6 O), In at 2.09 Å (6 O), In at 2.21 Å (6 O), In at 2.40 Å (6 O)", "Bader_charge_e": -1.31, "electron's_potential_energy_over_the_mean_at_O_eV": 0.28}, "hydrogen_is": "H on metal", "hydrogen": [{"nearest_O_Å": 2.404, "its_metals": "Hf at 2.11 Å (6 O), In at 2.23 Å (5 O)", "Bader_charge_e": -0.57}]}, "search": "124 relaxations at neighbouring places, 38 NEBs and 41 saddles", "ionising": "It can give electrons to the conduction band, as it becomes a hydroxyl. In r²SCAN the lowest such way found has its top 1.41 eV over the start. That is only an upper bound, and has no rate, since the band lies well over its true edge at this k-point.", "hops": [{"hop": "H moves among the metals", "saddles_on_the_way": 1, "H_moves_Å": [2.48], "film's_change": {"furthest_move": "O by 0.40 Å"}, "saddle": {"its_unstable_mode_moves_most": "H", "hydrogen": [{"nearest_O_Å": 2.388, "its_metals": "In at 2.13 Å (6 O), Hf at 2.36 Å (6 O)", "Bader_charge_e": -0.54}], "atoms_within_3.5_Å_of_the_moving_H_xyz": "H 0.00 0.00 0.00; In -1.23 -0.70 1.59; Hf -0.48 2.18 0.76; O -2.13 1.00 0.40; O 0.16 0.71 2.33; O 0.10 2.39 -1.20; O 1.07 -0.32 -2.45; Hf -0.67 1.01 -2.55; In 2.24 0.73 1.78; O 2.87 -0.62 0.37; O -1.56 -0.90 -2.38; O 0.35 -2.72 1.29; Hf 0.26 -2.31 -2.26; O -2.61 -1.98 0.67; O 1.38 2.77 1.34; In 2.99 0.17 -1.60", "imaginary_wavenumber_cm⁻¹": 264}, "end": {"hydrogen_is": "H on metal", "hydrogen": [{"nearest_O_Å": 2.344, "its_metals": "In at 1.98 Å (5 O), Hf at 2.04 Å (6 O)", "Bader_charge_e": -0.51}]}, "end_over_the_start_eV": {"r²SCAN": 0.47, "HSE06": 0.5, "DD-PBE0": 0.5, "HISS": 0.58}, "barrier_eV": {"r²SCAN": 0.68, "HSE06": 0.7, "DD-PBE0": 0.7, "HISS": 0.77}, "barrier's_range_across_methods": {"eV": 0.09, "percent_of_their_mean": 13}, "zero-point_change_eV": -0.03, "rates": {"100 °C": {"prefactor_THz": 2.7, "log10_of_the_rate_per_second": {"r²SCAN": 3.3, "HSE06": 3.0, "DD-PBE0": 3.0, "HISS": 2.0}, "range_in_decades": 1.3, "H's_rate_over_D's": 1.4}, "250 °C": {"prefactor_THz": 2.4, "log10_of_the_rate_per_second": {"r²SCAN": 5.9, "HSE06": 5.6, "DD-PBE0": 5.6, "HISS": 5.0}, "range_in_decades": 0.9, "H's_rate_over_D's": 1.3}, "400 °C": {"prefactor_THz": 2.2, "log10_of_the_rate_per_second": {"r²SCAN": 7.3, "HSE06": 7.1, "DD-PBE0": 7.1, "HISS": 6.6}, "range_in_decades": 0.7, "H's_rate_over_D's": 1.2}}}, {"hop": "from H on metal to a hydroxyl", "saddles_on_the_way": 1, "H_moves_Å": [0.99], "film's_change": {"furthest_move": "O by 1.77 Å", "move_over_0.5_Å": "2 O", "bonds_broken": "2 In–O", "bonds_made": "1 Hf–O"}, "saddle": {"its_unstable_mode_moves_most": "H", "hydrogen": [{"nearest_O_Å": 1.319, "next_O_Å": 3.06, "between_those_O_Å": 4.35, "nearest_O's_metals": "In at 2.06 Å (5 O), In at 2.14 Å (5 O), In at 2.25 Å (6 O)", "its_metals": "In at 1.93 Å (5 O)", "Bader_charge_e": -0.07}], "atoms_within_3.5_Å_of_the_moving_H_xyz": "H 0.00 0.00 0.00; O -0.85 -0.14 1.00; In 1.89 -0.21 -0.35; In -2.11 -1.28 -0.16; Hf -0.27 0.15 -2.76; In -2.04 1.76 1.12; O 1.69 -0.28 -2.53; O 2.51 0.12 1.79; O 1.81 -2.48 -0.37; In -0.40 -0.58 3.05; O -2.21 -0.69 -2.12; O 2.46 1.97 -0.25; O -1.04 -3.23 -0.22; O -0.42 3.08 1.39; O 0.34 2.13 -2.66", "imaginary_wavenumber_cm⁻¹": 1272}, "end": {"hydrogen_is": "a hydroxyl", "hydrogen": [{"nearest_O_Å": 1.0, "next_O_Å": 1.66, "between_those_O_Å": 2.65, "nearest_O's_metals": "Hf at 2.20 Å (7 O), In at 2.21 Å (6 O), In at 2.40 Å (5 O)", "Bader_charge_e": 0.63}], "trapped_electrons": {"of_the_highest_filled_level": "In with 5 O has 20% (and gains 0.57 e), In with 4 O has 18% (and gains 0.54 e)", "closest_of_those_metals": "In–In at 2.94 Å, against 3.86 in the perfect film"}}, "end_over_the_start_eV": {"r²SCAN": -1.05, "HSE06": -1.22, "DD-PBE0": -1.21, "HISS": -1.18}, "barrier_eV": {"r²SCAN": 0.92, "HSE06": 0.85, "DD-PBE0": 0.87, "HISS": 0.98}, "barrier's_range_across_methods": {"eV": 0.14, "percent_of_their_mean": 15}, "zero-point_change_eV": -0.02, "rates": {"100 °C": {"prefactor_THz": 17.0, "log10_of_the_rate_per_second": {"r²SCAN": 0.8, "HSE06": 1.8, "DD-PBE0": 1.5, "HISS": 0.0}, "range_in_decades": 1.8, "H's_rate_over_D's": 3.4}, "250 °C": {"prefactor_THz": 7.4, "log10_of_the_rate_per_second": {"r²SCAN": 4.0, "HSE06": 4.7, "DD-PBE0": 4.5, "HISS": 3.4}, "range_in_decades": 1.3, "H's_rate_over_D's": 2.0}, "400 °C": {"prefactor_THz": 5.6, "log10_of_the_rate_per_second": {"r²SCAN": 5.9, "HSE06": 6.4, "DD-PBE0": 6.3, "HISS": 5.4}, "range_in_decades": 1.0, "H's_rate_over_D's": 1.7}}}, {"hop": "H moves among the metals", "saddles_on_the_way": 1, "H_moves_Å": [3.28], "film's_change": {"furthest_move": "O by 1.55 Å", "move_over_0.5_Å": "1 O", "bonds_broken": "1 In–O", "bonds_made": "1 Hf–O"}, "saddle": {"its_unstable_mode_moves_most": "H", "hydrogen": [{"nearest_O_Å": 2.247, "its_metals": "In at 1.81 Å (5 O), In at 2.32 Å (6 O), In at 2.38 Å (6 O)", "Bader_charge_e": -0.42}], "atoms_within_3.5_Å_of_the_moving_H_xyz": "H 0.00 0.00 0.00; In -1.68 0.38 0.57; O -0.34 2.18 0.41; O -0.78 -2.07 0.64; O 2.03 -0.95 0.54; In 1.85 1.29 0.58; In 0.73 -2.02 -1.01; O -0.29 -0.75 -2.38; Hf -0.22 1.71 -1.83; O 1.78 1.24 -1.55; O -2.19 0.75 -1.45; In 0.89 -2.27 1.91", "imaginary_wavenumber_cm⁻¹": 236}, "end": {"hydrogen_is": "H on metal", "hydrogen": [{"nearest_O_Å": 2.606, "its_metals": "In at 1.85 Å (4 O), In at 1.85 Å (5 O)", "Bader_charge_e": -0.47}]}, "end_over_the_start_eV": {"r²SCAN": -0.81, "HSE06": -0.88, "DD-PBE0": -0.87, "HISS": -1.0}, "barrier_eV": {"r²SCAN": 1.08, "HSE06": 1.0, "DD-PBE0": 1.01, "HISS": 1.04}, "barrier's_range_across_methods": {"eV": 0.07, "percent_of_their_mean": 7}, "zero-point_change_eV": 0.01, "rates": {"100 °C": {"prefactor_THz": 3.4, "log10_of_the_rate_per_second": {"r²SCAN": -2.0, "HSE06": -1.0, "DD-PBE0": -1.1, "HISS": -1.5}, "range_in_decades": 1.0, "H's_rate_over_D's": 0.9}, "250 °C": {"prefactor_THz": 4.1, "log10_of_the_rate_per_second": {"r²SCAN": 2.2, "HSE06": 3.0, "DD-PBE0": 2.9, "HISS": 2.6}, "range_in_decades": 0.7, "H's_rate_over_D's": 1.0}, "400 °C": {"prefactor_THz": 4.5, "log10_of_the_rate_per_second": {"r²SCAN": 4.6, "HSE06": 5.2, "DD-PBE0": 5.1, "HISS": 4.9}, "range_in_decades": 0.6, "H's_rate_over_D's": 1.1}}}], "notes": ["It also shifts to and from a neighbouring place, over less than 0.2 eV and with too low a barrier back to count as a hop.", "At the start, relaxing in HSE06 led to another structure, with a move of 0.7 Å, so that has no value."]}], "note_on_the_runs": "A run of rough relaxations has up to four, with the time of all and the steps of the longest.", "run_times": ["rough r²SCAN relaxations of a search, in our DFT code, 36 runs (155 atoms): 398 to 3,369 s each on 4 vCPUs (AMD EPYC, Intel Xeon).", "rough r²SCAN bands, with their saddles and descents, in our DFT code, 38 runs (155 atoms): 243 to 9,218 s each on 4 vCPUs (AMD EPYC, Intel Xeon).", "r²SCAN saddle search and single point, in our DFT code, 4 runs (155 atoms): 388 to 1,232 s each on 8 vCPUs (Intel Xeon).", "single points in HSE06, DD-PBE0, HISS, with the search for lower states, in our DFT code, 6 runs (155 atoms): 47 to 125 s each on one H100.", "HSE06 saddle search and single point, in our DFT code, 3 runs (155 atoms): 32 to 44 s each on one H100.", "r²SCAN relaxation and single point, in our DFT code, 3 runs (155 atoms): 289 to 760 s each on 8 vCPUs (Intel Xeon).", "HSE06 relaxation and single point, in our DFT code, 3 runs (155 atoms): 25 to 35 s each on one H100.", "the whole cell's rough r²SCAN force constants, by finite differences, in our DFT code, 4 runs (155 atoms): 181 to 204 s each on one H100."]}